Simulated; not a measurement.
{"property": "nucleation of a metal on a surface: a small cluster, flat against heaped", "metal": "Ni", "atoms": 3, "substrate": "monolayer h-BN", "series": ["Ni clusters on monolayer h-BN, by the number of atoms", "Clusters of 3 atoms on monolayer h-BN, by the metal", "Clusters of 3 Ni atoms, by the substrate"], "slab": "It's one free-standing layer. Its cell has 50 atoms.", "method": "Plane-wave PAW DFT, with a dipole correction, a 2×2 k-mesh and 0.03 eV of Gaussian smearing, from which the energies are extrapolated to none. r²SCAN+rVV10 (cutoff 510 eV) chose the structures. PBEsol (510 eV) and rev-vdW-DF2 (510 eV) relaxed those again wherever they give a value, with no wider search. Each of these has its own lattice constant. In the DFT code each final energy had a search for lower electronic states with collinear spins, which doesn't try every magnetic order. There is no spin–orbit, zero-point or thermal term, and no vibrations were calculated. The free atom is in each method's lowest state, which needn't be the real atom's.", "search": "The learned potentials PET-MAD-S v1.6.0 and PET-OMat-S v1.0.0 (with D3) and a third one relaxed 390 random, grown and altered starts, and any that split or came within 4.3 Å of its periodic image was dropped. r²SCAN+rVV10 at 450 eV on a 1×1 k-mesh shifted off Γ began to relax 18 of their low structures, and went on with 8, of which 3 had the full settings. A potential also chose some of the relaxations' steps, but every structure here ends on DFT's own forces (at most 0.06 eV/Å, or 0.08 in the other relaxed methods).", "definitions": "A cluster is heaped if an atom sits on top of others, or stands over 1.2 Å above one and clearly further from the slab, so an upright one counts. Any other is called flat, and can be tilted, puckered or even three-dimensional. Either may be a saddle. One under which a bond of the slab has parted counts apart, as reacted. Reactions, alloying and defects weren't searched for. But for their difference, the energies are of the lower of flat and heaped, and a positive binding is a gain.", "known_errors": "This method missed our own marks against measurements. In r²SCAN+rVV10, dimers' binding on metals had a median error of 47% (0.09 eV; always guessing the measured median gives 34%), too strong in 6 of 14, with the right sign in 10 of 11 changes over 0.1 eV. Lone atoms' binding, nearly all on metals, had a median error of 26% (0.53 eV; always guessing the measured median gives 15%), too strong in 21 of 26, with the right sign in 48 of 62 changes over 0.1 eV. Whether the flat cluster of six is the lower gave the observed wetting in 50 of 59 pairs, and wrongly said 'wets' in 9 and 'does not wet' in 0, while guessing that metals alone are wetted gets 50. No nitride, silica or passivated face was among these. A search of twice the effort from another seed, on 25 random pairs of this sort, ended over 0.1 eV lower for 8 of 129 structures and as much higher for 1 (by at most 1.2 eV, or 11% of that one's binding against free atoms). It found 6 forms that the first hadn't, and missed 3. With a denser mesh (and a metal one layer thicker) or a wider sheet, the binding per atom of 12 clusters of four against free atoms moved by at most 0.09 eV (2%). Heaped less flat moved by at most 0.11 eV (10% of its mean size), but for one case whose new search missed the lowest heap, by 2.0 eV.", "doubts": ["Some of these results are doubtful; see the notes after them."], "energies_eV": {"heaped less flat, for the whole cluster (positive if flat is lower)": {"r²SCAN+rVV10": -0.62, "PBEsol": -0.57}, "binding per atom, against lone adatoms": {"r²SCAN+rVV10": 1.48, "PBEsol": 1.2, "rev-vdW-DF2": 1.22}, "binding of the last atom, against a lone adatom": {"r²SCAN+rVV10": 2.41, "PBEsol": 2.38, "rev-vdW-DF2": 2.25}, "energy per atom over the bulk metal": {"r²SCAN+rVV10": 2.71, "PBEsol": 2.73, "rev-vdW-DF2": 2.52}, "binding per atom, against free atoms": {"r²SCAN+rVV10": 2.14, "PBEsol": 2.73, "rev-vdW-DF2": 2.36}}, "agreement_on_the_sign": {"heaped less flat, for the whole cluster (positive if flat is lower)": "all 2 methods agree", "binding per atom, against lone adatoms": "all 3 methods agree"}, "changes_of_form": ["In rev-vdW-DF2 the flat cluster became heaped."], "structures_in_r²SCAN+rVV10": {"surface_cell_ang": [[12.5, 0.0], [6.25, 10.82]], "flat": {"shape": "planar", "raised_atoms": 0, "distances_between_neighbours_ang": [2.21, 2.21, 2.32], "each_atom's_nearest_in_the_slab_ang": ["N 2.02, B 2.31", "N 2.14", "N 2.02, B 2.31"], "heights_over_the_clean_slab's_highest_atom_but_H_ang": [2.07, 2.24, 2.08], "largest_move_of_a_slab_atom_but_H_ang": 0.22, "bader_charge_e": 0.27, "atoms'_Hirshfeld_moments_muB": [0.6, 1.0, 0.6], "moment_of_the_cell_muB": 2.0, "highest_filled_and_lowest_empty_level_on_the_mesh_from_the_vacuum_eV": [-3.79, -3.17], "binding_within_the_cluster_lifted_off_and_frozen_eV": 4.52, "binding_of_that_frozen_cluster_to_the_slab_eV": 1.27, "distance_to_its_periodic_image_ang": 10.2, "atoms_from_its_middle_ang": ["Ni -0.04 1.32 -0.06", "Ni -1.08 -0.62 0.11", "Ni 1.12 -0.70 -0.05"], "nearest_slab_atoms_ang": ["N -0.09 1.41 -2.07", "N 1.18 -0.79 -2.07", "N -1.35 -0.78 -2.01", "B 1.18 0.68 -1.91", "B -1.35 0.69 -1.98", "B -0.08 -1.52 -1.98", "B -0.09 2.86 -2.11", "B 2.44 -1.51 -2.11", "B -2.60 -1.50 -2.08", "N 2.43 1.40 -2.06", "N 1.17 3.56 -2.11", "N -2.59 1.40 -2.11", "N -0.08 -2.95 -2.11", "N 3.67 -0.77 -2.11", "N -1.34 3.57 -2.17", "N 2.42 -2.95 -2.17"]}, "heaped": {"shape": "planar", "raised_atoms": 1, "distances_between_neighbours_ang": [2.23, 2.24, 2.24], "each_atom's_nearest_in_the_slab_ang": ["B 3.92", "N 1.97", "N 1.97"], "heights_over_the_clean_slab's_highest_atom_but_H_ang": [3.9, 1.99, 1.99], "largest_move_of_a_slab_atom_but_H_ang": 0.16, "bader_charge_e": 0.22, "atoms'_Hirshfeld_moments_muB": [1.1, 0.5, 0.5], "moment_of_the_cell_muB": 2.0, "highest_filled_and_lowest_empty_level_on_the_mesh_from_the_vacuum_eV": [-3.76, -2.92], "binding_within_the_cluster_lifted_off_and_frozen_eV": 4.48, "binding_of_that_frozen_cluster_to_the_slab_eV": 1.92, "distance_to_its_periodic_image_ang": 10.3, "atoms_from_its_middle_ang": ["Ni 0.20 -0.12 1.27", "Ni 0.46 1.03 -0.64", "Ni -0.66 -0.91 -0.64"], "nearest_slab_atoms_ang": ["N -0.83 -0.99 -2.60", "N 0.44 1.21 -2.60", "B -0.83 0.48 -2.46", "B 0.45 -1.71 -2.56", "B 1.70 0.47 -2.57", "B -2.09 -1.71 -2.60", "B 0.43 2.66 -2.60", "N 1.69 -0.98 -2.64", "N 0.44 -3.15 -2.62", "N 2.95 1.20 -2.62", "N -2.08 1.20 -2.58", "N -2.07 -3.14 -2.61", "N 1.69 3.37 -2.61", "N -0.82 3.37 -2.62", "N -3.32 -0.97 -2.62"]}}, "lone_adatom": {"binding_against_the_free_atom_eV": {"r²SCAN+rVV10": 0.66, "PBEsol": 1.53, "rev-vdW-DF2": 1.14}, "in_r²SCAN+rVV10": {"each_atom's_nearest_in_the_slab_ang": ["N 1.87"], "heights_over_the_clean_slab's_highest_atom_but_H_ang": [1.89], "largest_move_of_a_slab_atom_but_H_ang": 0.09, "bader_charge_e": 0.14, "atoms'_Hirshfeld_moments_muB": [0.1], "moment_of_the_cell_muB": 0.0, "highest_filled_and_lowest_empty_level_on_the_mesh_from_the_vacuum_eV": [-3.86, -2.54]}}, "free_atom's_unpaired_electrons": {"r²SCAN+rVV10": 2.0, "PBEsol": 2.0, "rev-vdW-DF2": 2.0, "HSE06+D3(BJ)": 2.0}, "bulk_metal_cohesive_energy_eV": {"r²SCAN+rVV10": 4.85, "PBEsol": 5.46, "rev-vdW-DF2": 4.88}, "clean_slab_in_r²SCAN+rVV10": {"band_edges_from_the_vacuum_on_a_3x3_mesh_through_Gamma_eV": [-6.04, -0.84]}, "other_runs": "Those of the lone adatom, the clean slab and the other references are in this pair's record of two atoms, and each smaller cluster's in its own.", "notes_on_the_results": {"doubts": ["The program questioned the state or energy of the heaped cluster of 2 in HSE06+D3(BJ) (dispersion_reference_change) and the free atom in rev-vdW-DF2 (unconfirmed_state)."]}, "run_times": ["relaxations with a learned potential, and not DFT, 4 runs (53 atoms): 1 to 12 s each on one shared H100.", "search for a cluster's structures on the learned potential PET-MAD-S v1.6.0 (53 atoms): 198 s on 8 vCPUs (AMD EPYC).", "search for a cluster's structures on the learned potential PET-OMat-S v1.0.0 (53 atoms): 274 s on 8 vCPUs (AMD EPYC).", "r²SCAN+rVV10 points of a first look at a cluster, in the DFT code, 9 runs (53 atoms): 51 to 248 s each on 8 vCPUs (AMD EPYC, Intel Xeon).", "r²SCAN+rVV10 points of a first look at a cluster (first steps chosen on PET-MAD-S v1.6.0, corrected to them), in the DFT code, 7 runs (53 atoms): 61 to 160 s each on 8 vCPUs (AMD EPYC, AMD EPYC 9755, Intel Xeon).", "r²SCAN+rVV10 points of a first look at a cluster (first steps chosen on PET-OMat-S v1.0.0, corrected to them), in the DFT code, 2 runs (53 atoms): 62 to 69 s each on 8 vCPUs (AMD EPYC).", "r²SCAN+rVV10 points that relax a cluster (first steps chosen on PET-MAD-S v1.6.0, corrected to them), in the DFT code, 5 runs (53 atoms): 160 to 378 s each on 8 vCPUs (AMD EPYC, AMD EPYC 9755, Intel Xeon).", "r²SCAN+rVV10 points that relax a cluster, in the DFT code, 2 runs (53 atoms): 111 to 400 s each on 8 vCPUs (AMD EPYC, Intel Xeon).", "r²SCAN+rVV10 points that relax a cluster (first steps chosen on PET-OMat-S v1.0.0, corrected to them), in the DFT code (53 atoms): 123 s on 8 vCPUs (AMD EPYC).", "r²SCAN+rVV10 points that relax a cluster, with the search for lower states (first steps chosen on PET-MAD-S v1.6.0, corrected to them), in the DFT code, 2 runs (53 atoms): 351 to 472 s each on 16 vCPUs (AMD EPYC, Intel Xeon).", "r²SCAN+rVV10 points that relax a cluster, with the search for lower states, in the DFT code (53 atoms): 289 s on 16 vCPUs (AMD EPYC).", "PBEsol points that relax a cluster, with the search for lower states (first steps chosen on PET-MAD-S v1.6.0, corrected to them), in the DFT code, 2 runs (53 atoms): 160 to 472 s each on 16 vCPUs (AMD EPYC, Intel Xeon).", "rev-vdW-DF2 points that relax a cluster, with the search for lower states (first steps chosen on PET-MAD-S v1.6.0, corrected to them), in the DFT code, 2 runs (53 atoms): 503 to 1,136 s each on 16 vCPUs (Intel Xeon).", "r²SCAN+rVV10 single points of a cluster lifted off its slab, with the search for lower states, in the DFT code, 2 runs (3 atoms): 693 to 818 s each on 8 vCPUs (AMD EPYC 9755, Intel Xeon)."]}